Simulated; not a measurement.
{"series": "added HBr, on bare bixbyite Y₂O₃(111)", "what_changes": "the coverage", "about": "These values are gathered from the members' own records, and the series may have further members that aren't given here. A pair of members is compared in the methods that have both. The methods disagree on it if two put it in opposite orders, each by more than any stated margin, and it's otherwise too close to tell if one is within that margin. Signs are counted likewise. A percentage is null where the mean size is within the margin. Agreement between methods doesn't show that they're right.", "quantities": [{"quantity": "the mean energy of HBr(g) → HBr(surface, split or whole), in eV", "methods_and_checks": ["r²SCAN+rVV10, on the lowest structures that a search on learned potentials and DFT's relaxations found. A mean or a change counts from the starting surface. RPBE, rev-vdW-DF2 and HSE06 are single points on the r²SCAN+rVV10 structures and lattice, and of those only rev-vdW-DF2 has dispersion. The cell keeps the untreated lattice, so a modified layer can be strained. Energies have no zero-point, thermal or spin–orbit terms, and none is a barrier. These values haven't been checked against measurements."], "members": [{"member": "0.5 per nm², or 1 for each (1×1) cell of the unreconstructed face", "note": "The added atoms lie on the surface, and break none of its back bonds. Still whole: 0 of the 1 HBr.", "r²SCAN+rVV10": -3.66, "RPBE": -2.78, "rev-vdW-DF2": -3.3, "HSE06": -3.36}, {"member": "1.5 per nm², or 3 for each (1×1) cell of the unreconstructed face", "note": "The added atoms lie on the surface, and break none of its back bonds. Still whole: 0 of the 3 HBr.", "r²SCAN+rVV10": -3.53, "RPBE": -2.68, "rev-vdW-DF2": -3.18, "HSE06": -3.22}, {"member": "3.1 per nm², or 6 for each (1×1) cell of the unreconstructed face", "note": "Back bonds broken in the cell: 2. Added atoms that lie beneath a neighbour, other than H on N, O or a halogen: 0. Still whole: 0 of the 6 HBr. New bonds among the surface's own atoms: 4 Y–O.", "r²SCAN+rVV10": -2.98, "RPBE": -2.03, "rev-vdW-DF2": -2.64, "HSE06": -2.63}, {"member": "4.6 per nm², or 9 for each (1×1) cell of the unreconstructed face", "note": "Back bonds broken in the cell: 4. Added atoms that lie beneath a neighbour, other than H on N, O or a halogen: 0. Still whole: 0 of the 9 HBr. New bonds among the surface's own atoms: 7 Y–O.", "r²SCAN+rVV10": -2.71, "RPBE": -1.74, "rev-vdW-DF2": -2.38, "HSE06": -2.35}, {"member": "6.2 per nm², or 12 for each (1×1) cell of the unreconstructed face", "note": "Back bonds broken in the cell: 12. Added atoms that lie beneath a neighbour, other than H on N, O or a halogen: 3. Atoms other than H, N, O, S and halogens that lie over 1.2 Å from the starting places that they best match: 1 Y (up to 3.2 Å; 1 lifted by over 1.5 Å, and at most 2.8). Still whole: 0 of the 12 HBr. New bonds among the surface's own atoms: 9 Y–O. Formed, and still on the surface: 2 H₂O (2 bonded to an atom of the surface).", "r²SCAN+rVV10": -2.26, "RPBE": -1.4, "rev-vdW-DF2": -1.97, "HSE06": -1.94}, {"member": "9.3 per nm², or 18 for each (1×1) cell of the unreconstructed face", "note": "Back bonds broken in the cell: 21. Added atoms that lie beneath a neighbour, other than H on N, O or a halogen: 3. Atoms other than H, N, O, S and halogens that lie over 1.2 Å from the starting places that they best match: 2 Y (up to 4.7 Å; 2 lifted by over 1.5 Å, and at most 4.2). Still whole: 0 of the 18 HBr. New bonds among the surface's own atoms: 8 Y–O. Formed, and still on the surface: 3 H₂O (2 bonded to an atom of the surface) and 1 H₃O⁺.", "r²SCAN+rVV10": -1.76, "RPBE": -1.03, "rev-vdW-DF2": -1.53, "HSE06": -1.48}], "agreement": {"margin": 0.03, "all methods": {"on_each_member's_sign": {"agree": 6, "disagree": 0}, "on_each_pair's_order": {"agree": 15, "disagree": 0}}, "RPBE against r²SCAN+rVV10": {"on_each_member's_sign": {"agree": 6, "disagree": 0}, "on_each_pair's_order": {"agree": 15, "disagree": 0}, "mean_difference": 0.873, "mean_absolute_difference_as_percent_of_the_mean_size": 31.0, "mean_absolute_difference_in_changes_between_members_as_percent_of_their_mean_size": 11.2}, "rev-vdW-DF2 against r²SCAN+rVV10": {"on_each_member's_sign": {"agree": 6, "disagree": 0}, "on_each_pair's_order": {"agree": 15, "disagree": 0}, "mean_difference": 0.317, "mean_absolute_difference_as_percent_of_the_mean_size": 11.2, "mean_absolute_difference_in_changes_between_members_as_percent_of_their_mean_size": 6.2}, "HSE06 against r²SCAN+rVV10": {"on_each_member's_sign": {"agree": 6, "disagree": 0}, "on_each_pair's_order": {"agree": 15, "disagree": 0}, "mean_difference": 0.32, "mean_absolute_difference_as_percent_of_the_mean_size": 11.4, "mean_absolute_difference_in_changes_between_members_as_percent_of_their_mean_size": 4.1}}}, {"quantity": "the rise of the vacuum level over the slab's inside, in eV", "methods_and_checks": [{"for": ["0.5 per nm², or 1 for each (1×1) cell of the unreconstructed face", "1.5 per nm², or 3 for each (1×1) cell of the unreconstructed face"], "about": "r²SCAN+rVV10, on the lowest structures that a search on learned potentials and DFT's relaxations found. A mean or a change counts from the starting surface. RPBE, rev-vdW-DF2 and HSE06 are single points on the r²SCAN+rVV10 structures and lattice, and of those only rev-vdW-DF2 has dispersion. The cell keeps the untreated lattice, so a modified layer can be strained. Energies have no zero-point, thermal or spin–orbit terms, and none is a barrier. These values haven't been checked against measurements."}, {"for": ["3.1 per nm², or 6 for each (1×1) cell of the unreconstructed face", "4.6 per nm², or 9 for each (1×1) cell of the unreconstructed face", "6.2 per nm², or 12 for each (1×1) cell of the unreconstructed face", "9.3 per nm², or 18 for each (1×1) cell of the unreconstructed face"], "about": "r²SCAN+rVV10, on the lowest structures that a search on learned potentials and DFT's relaxations found. A mean or a change counts from the starting surface. RPBE, rev-vdW-DF2 and HSE06 are single points on the r²SCAN+rVV10 structures and lattice, and of those only rev-vdW-DF2 has dispersion. The cell keeps the untreated lattice, so a modified layer can be strained. Energies have no zero-point, thermal or spin–orbit terms, and none is a barrier. These values haven't been checked against measurements. A rebuilt layer's shift of levels depends on the structure that its search ended in, which all the methods share. In 76 such layers a second search moved it by a mean 22% (0.24 eV) in r²SCAN+rVV10, and by up to 2 eV, with a change of sign. It moved 78 plain overlayers' shifts by a mean 4%, and seven of those by 0.05 to 0.5 eV."}], "members": [{"member": "0.5 per nm², or 1 for each (1×1) cell of the unreconstructed face", "r²SCAN+rVV10": 0.1, "RPBE": 0.11, "rev-vdW-DF2": 0.08, "HSE06": 0.11}, {"member": "1.5 per nm², or 3 for each (1×1) cell of the unreconstructed face", "r²SCAN+rVV10": 0.32, "RPBE": 0.34, "rev-vdW-DF2": 0.27, "HSE06": 0.34}, {"member": "3.1 per nm², or 6 for each (1×1) cell of the unreconstructed face", "r²SCAN+rVV10": 0.44, "RPBE": 0.47, "rev-vdW-DF2": 0.36, "HSE06": 0.45}, {"member": "4.6 per nm², or 9 for each (1×1) cell of the unreconstructed face", "r²SCAN+rVV10": 1.03, "RPBE": 1.05, "rev-vdW-DF2": 0.9, "HSE06": 1.04}, {"member": "6.2 per nm², or 12 for each (1×1) cell of the unreconstructed face", "r²SCAN+rVV10": 1.07, "RPBE": 1.09, "rev-vdW-DF2": 0.94, "HSE06": 1.08}, {"member": "9.3 per nm², or 18 for each (1×1) cell of the unreconstructed face", "r²SCAN+rVV10": 1.52, "RPBE": 1.52, "rev-vdW-DF2": 1.35, "HSE06": 1.58}], "agreement": {"margin": 0.03, "all methods": {"on_each_member's_sign": {"agree": 6, "disagree": 0}, "on_each_pair's_order": {"agree": 15, "disagree": 0}}, "RPBE against r²SCAN+rVV10": {"on_each_member's_sign": {"agree": 6, "disagree": 0}, "on_each_pair's_order": {"agree": 15, "disagree": 0}, "mean_difference": 0.0167, "mean_absolute_difference_as_percent_of_the_mean_size": 2.2, "mean_absolute_difference_in_changes_between_members_as_percent_of_their_mean_size": 1.8}, "rev-vdW-DF2 against r²SCAN+rVV10": {"on_each_member's_sign": {"agree": 6, "disagree": 0}, "on_each_pair's_order": {"agree": 15, "disagree": 0}, "mean_difference": -0.0967, "mean_absolute_difference_as_percent_of_the_mean_size": 12.9, "mean_absolute_difference_in_changes_between_members_as_percent_of_their_mean_size": 10.5}, "HSE06 against r²SCAN+rVV10": {"on_each_member's_sign": {"agree": 6, "disagree": 0}, "on_each_pair's_order": {"agree": 15, "disagree": 0}, "mean_difference": 0.02, "mean_absolute_difference_as_percent_of_the_mean_size": 2.7, "mean_absolute_difference_in_changes_between_members_as_percent_of_their_mean_size": 2.8}}}, {"quantity": "the energy to take off H₂O(g), in eV", "methods_and_checks": ["r²SCAN+rVV10. Each value is one local removal from the lowest structure that a search found, with ligands from within 5 Å. What stays behind was only relaxed, so a value is an upper bound, and can jump by several eV between members with the atom that was within reach and how well its hole heals. All the methods share those structures, so their agreement doesn't make such a jump a trend in etching. None has been checked against a measurement. RPBE, rev-vdW-DF2 and HSE06 are single points on the r²SCAN+rVV10 structures and lattice, and of those only rev-vdW-DF2 has dispersion. The cell keeps the untreated lattice, so a modified layer can be strained. Energies have no zero-point, thermal or spin–orbit terms, and none is a barrier."], "members": [{"member": "1.5 per nm², or 3 for each (1×1) cell of the unreconstructed face", "note": "Bonds cut: 3 Y–O and 1 O–H. It had 1 of its 2 ligands, and took 1 from other atoms.", "r²SCAN+rVV10": 3.51, "RPBE": 2.69, "rev-vdW-DF2": 3.22, "HSE06": 3.2}, {"member": "3.1 per nm², or 6 for each (1×1) cell of the unreconstructed face", "note": "Bonds cut: 4 Y–O and 2 O–H. It had none of its 2 ligands, and took 2 from other atoms.", "r²SCAN+rVV10": 2.01, "RPBE": 1.05, "rev-vdW-DF2": 1.74, "HSE06": 1.63}, {"member": "4.6 per nm², or 9 for each (1×1) cell of the unreconstructed face", "note": "Bonds cut: 3 Y–O and 1 O–H. It had 1 of its 2 ligands, and took 1 from other atoms.", "r²SCAN+rVV10": 1.54, "RPBE": 1.02, "rev-vdW-DF2": 1.41, "HSE06": 1.35}, {"member": "6.2 per nm², or 12 for each (1×1) cell of the unreconstructed face", "note": "Bonds cut: 1 Y–O. It had 2 of its 2 ligands already.", "r²SCAN+rVV10": 0.82, "RPBE": 0.29, "rev-vdW-DF2": 0.71, "HSE06": 0.56}, {"member": "9.3 per nm², or 18 for each (1×1) cell of the unreconstructed face", "note": "Bonds cut: none. It had 2 of its 2 ligands already.", "r²SCAN+rVV10": 0.76, "RPBE": 0.21, "rev-vdW-DF2": 0.67, "HSE06": 0.53}], "agreement": {"margin": 0.03, "all methods": {"on_each_member's_sign": {"agree": 5, "disagree": 0}, "on_each_pair's_order": {"agree": 8, "disagree": 0, "too_close_to_tell": 2}}, "RPBE against r²SCAN+rVV10": {"on_each_member's_sign": {"agree": 5, "disagree": 0}, "on_each_pair's_order": {"agree": 9, "disagree": 0, "too_close_to_tell": 1}, "mean_difference": -0.676, "mean_absolute_difference_as_percent_of_the_mean_size": 39.1, "mean_absolute_difference_in_changes_between_members_as_percent_of_their_mean_size": 17.5}, "rev-vdW-DF2 against r²SCAN+rVV10": {"on_each_member's_sign": {"agree": 5, "disagree": 0}, "on_each_pair's_order": {"agree": 10, "disagree": 0}, "mean_difference": -0.178, "mean_absolute_difference_as_percent_of_the_mean_size": 10.3, "mean_absolute_difference_in_changes_between_members_as_percent_of_their_mean_size": 8.4}, "HSE06 against r²SCAN+rVV10": {"on_each_member's_sign": {"agree": 5, "disagree": 0}, "on_each_pair's_order": {"agree": 9, "disagree": 0, "too_close_to_tell": 1}, "mean_difference": -0.274, "mean_absolute_difference_as_percent_of_the_mean_size": 15.9, "mean_absolute_difference_in_changes_between_members_as_percent_of_their_mean_size": 6.9}}}, {"quantity": "the energy to take off YBr₃(g), in eV", "methods_and_checks": ["r²SCAN+rVV10. Each value is one local removal from the lowest structure that a search found, with ligands from within 5 Å. What stays behind was only relaxed, so a value is an upper bound, and can jump by several eV between members with the atom that was within reach and how well its hole heals. All the methods share those structures, so their agreement doesn't make such a jump a trend in etching. None has been checked against a measurement. RPBE, rev-vdW-DF2 and HSE06 are single points on the r²SCAN+rVV10 structures and lattice, and of those only rev-vdW-DF2 has dispersion. The cell keeps the untreated lattice, so a modified layer can be strained. Energies have no zero-point, thermal or spin–orbit terms, and none is a barrier."], "members": [{"member": "3.1 per nm², or 6 for each (1×1) cell of the unreconstructed face", "note": "Bonds cut: 6 Y–O and 8 Y–Br. It had 1 of its 3 ligands, and took 2 from other atoms.", "r²SCAN+rVV10": 7.95, "RPBE": 4.63, "rev-vdW-DF2": 7.15, "HSE06": 6.37}, {"member": "4.6 per nm², or 9 for each (1×1) cell of the unreconstructed face", "note": "Bonds cut: 4 Y–O and 5 Y–Br. It had 2 of its 3 ligands, and took 1 from other atoms.", "r²SCAN+rVV10": 6.82, "RPBE": 3.69, "rev-vdW-DF2": 6.17, "HSE06": 5.34}, {"member": "6.2 per nm², or 12 for each (1×1) cell of the unreconstructed face", "note": "Bonds cut: 3 Y–O and 5 Y–Br. It had 3 of its 3 ligands already. With the rest in its lowest known form it would be 3.16 eV in r²SCAN+rVV10.", "r²SCAN+rVV10": 3.86, "RPBE": 2.03, "rev-vdW-DF2": 3.5, "HSE06": 2.85}, {"member": "9.3 per nm², or 18 for each (1×1) cell of the unreconstructed face", "note": "Bonds cut: 3 Y–O and 1 Y–Br. It had 3 of its 3 ligands, but by the net change it left 1 of those behind, and took 1 from other atoms.", "r²SCAN+rVV10": 2.96, "RPBE": 1.09, "rev-vdW-DF2": 2.72, "HSE06": 2.01}], "agreement": {"margin": 0.03, "all methods": {"on_each_member's_sign": {"agree": 4, "disagree": 0}, "on_each_pair's_order": {"agree": 6, "disagree": 0}}, "RPBE against r²SCAN+rVV10": {"on_each_member's_sign": {"agree": 4, "disagree": 0}, "on_each_pair's_order": {"agree": 6, "disagree": 0}, "mean_difference": -2.54, "mean_absolute_difference_as_percent_of_the_mean_size": 47.0, "mean_absolute_difference_in_changes_between_members_as_percent_of_their_mean_size": 32.0}, "rev-vdW-DF2 against r²SCAN+rVV10": {"on_each_member's_sign": {"agree": 4, "disagree": 0}, "on_each_pair's_order": {"agree": 6, "disagree": 0}, "mean_difference": -0.512, "mean_absolute_difference_as_percent_of_the_mean_size": 9.5, "mean_absolute_difference_in_changes_between_members_as_percent_of_their_mean_size": 11.0}, "HSE06 against r²SCAN+rVV10": {"on_each_member's_sign": {"agree": 4, "disagree": 0}, "on_each_pair's_order": {"agree": 6, "disagree": 0}, "mean_difference": -1.26, "mean_absolute_difference_as_percent_of_the_mean_size": 23.3, "mean_absolute_difference_in_changes_between_members_as_percent_of_their_mean_size": 13.2}}}]}